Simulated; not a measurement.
{"property": "local vibrational modes of a defect", "host": "wurtzite AlN", "formula": "AlN", "defect": "an interstitial H", "symbol": "H_i", "charge": "+1", "space_group_of_the_host": "P6_3mc", "series": ["Local modes of an interstitial atom in wurtzite AlN", "Local modes of H_i in wurtzite AlN, by charge", "Local modes of H_i(+1) across hosts"], "method": "Every value is calculated by DFT, and not measured, in the plane-wave PAW program VASP 6.6.1, and is in the meta-GGA r²SCAN unless it's under another method's name. The cell has 72 sites, on the lattice of r²SCAN in our DFT code, with one mean-value k-point, a cutoff of 500 eV and the PAW files Al, H_GW and N_GW_new. Its charge has a uniform background, and its forces no correction for that. Each run began with a rough one in PBEsol, from neutral atoms, whose mismatch in charge can set off a BRMIX warning there. The form and spin that it starts from were the lowest at this charge in HSE06, in a search of many sites, shapes and spins in our DFT code, on an earlier build, in which this charge is stable for some Fermi levels. That leaves out states whose carrier spreads into the host's bands. Such a search misses a lower form in about 4% of cases. r²SCAN relaxed that start, and moved the light atom (H#1) by ±0.02 Å along three axes. The other force constants began as the perfect supercell's in r²SCAN, with guessed springs for new bonds. Those that a local mode needs were then calculated, by further moves along it, until at least 95% of it lay along calculated moves. That analysis is by our own code. To compare methods, the screened hybrid HSE06 and the GGAs PBEsol and RPBE were each set to relax the defect in that cell, and to move it there along the highest of those modes, up to three (only the highest of a degenerate set), allowing for a small change in their shape. All keep that one lattice. Each method's own would change its values. A stretch's anharmonic levels solve Schrödinger's equation on r²SCAN's curve along that mode alone. That leaves out its coupling to bends, rotation and the neighbours' own motion, which matters most for H between two atoms or in a strong hydrogen bond. There is no dispersion term, spin–orbit coupling, temperature or zero-point expansion of the lattice.", "lab_check": "For modes of H, r²SCAN passed a check against 43 measured lines, mostly stretches, in Si, Ge, III–V and II–VI compounds and oxides. Taking the anharmonic fundamental where one is given, it was 3.3% off on average and 12% at worst, and its changes between defects in one host were 15% off, with the right sign in all 61 that were over 3%. Ten of those stretches have only a harmonic value, which was 5% too high on average. With the same anharmonic shifts, HSE06 was about 4% off (mostly too high), PBEsol 6% (mostly too low) and RPBE 3%. Over both H and heavier atoms, 45 isotope shifts were 4.6% off. Most of the measured lines were read in abstracts, reviews and tables, and no mode in a gap of the host's bands was among them.", "known_error": "In 95 defects in oxides, nitrides and other crystals with wide gaps, a cell of about twice this size changed local modes by 0.5% on average and 2.6% at most, but for one that relaxed otherwise. A 2×2×2 k-mesh changed those of about 120 defects by 0.2% on average and 3% at most. Harder PAW files at 950 eV changed 115 defects' modes by 0.5% on average and 7% at most. Moving every atom changed three defects' by at most 0.2%. A mode near a band's edge can count as local in one cell and not in another, and one can be missed if it's weakly localised, above all in a gap, or if it lies mostly on a displaced neighbour. Under 1,000 cm⁻¹ HSE06's values, which come from its forces, are now and then rough. ", "definitions": "A local mode here lies outside the perfect crystal's phonon bands (over 1% above their top, or in a gap and 2.5% clear of them), and has at least 30% of its kinetic energy on the light atoms and their neighbours. The defect's other atoms may have modes of their own, which are given apart, and only where they were calculated and lie over 2% above the bands. The point group is that of the atoms within about 3 Å of the defect, to 0.05 Å. Modes that it makes degenerate are given as one, at their mean, since the cell's shape and its k-points can split them, and can lower the point group too. Wavenumbers are harmonic unless they're called anharmonic, and are for each element's commonest isotope. Whether a mode shows in infrared absorption or Raman scattering isn't calculated. A light atom's force constants and own wavenumbers are with every other atom held, along its three principal axes, and aren't lines of a spectrum. Its quartiles are those of the wavenumbers among which its kinetic energy along that axis is shared once all atoms move. Inside the host's bands these are rough, since they rest mostly on the perfect crystal's force constants, and are no sharp lines. A small v is a vacancy.", "structure_in_r²SCAN": {"shape": "One H lies between the sites, with 1 N at 1.01 Å. Of the host's other atoms, these have drawn together: N–Al from 3.08 to 2.09 Å. Of the host's other atoms, these have drawn apart: Al–N from 1.90 to 2.99 Å.", "point_group": "C3v", "atoms_Å": {"H#1": "0.000 0.000 0.000", "N#2": "0.006 -0.007 1.011", "Al#3": "0.006 -0.009 -1.976", "N#4": "0.005 1.816 -1.800"}, "largest_force_left_eV/Å": 0.01}, "electrons_in_r²SCAN": {"net_spin_μB": 0, "least_gap_within_one_spin_at_the_k_point_eV": 5.82, "energies_of_other_net_spins_above_it_unrelaxed_eV": {"2 μB": 5.77}}, "top_of_the_host's_phonon_bands_in_r²SCAN": "898 cm⁻¹, from the force constants of a perfect cell of 160 sites. Those lack the long-range field of the longest longitudinal optical waves, which may lie higher, or in a gap. Without that field a gap among the optical bands can also close, and a mode in it then isn't listed.", "local_modes": [{"r²SCAN_wavenumber_cm⁻¹": 3564, "degeneracy": 1, "lies": "297% above the host's phonon bands", "motion": "It mainly stretches N#2–H#1.", "shares_of_its_kinetic_energy": {"H#1": 0.94, "N#2": 0.06}, "moves_for_a_longest_of_1": {"H#1": "-0.01 0.01 -1.00", "N#2": "0.00 0.00 0.07"}, "changes_of_bonds_with_those_moves": {"H#1–N#2": 1.07}, "direction_of_H#1's_move": "0° from the c axis", "isotopes_in_r²SCAN": [{"change": "D in place of H at H#1", "wavenumber_cm⁻¹": 2592, "shift_cm⁻¹": -972.4, "ratio_of_H's_to_D's": 1.375}, {"change": "¹⁵N in place of ¹⁴N at N#2", "wavenumber_cm⁻¹": 3558, "shift_cm⁻¹": -6.6}], "anharmonic_in_r²SCAN": {"fundamental_cm⁻¹": 3449, "change_from_the_harmonic_%": -3.2, "first_overtone_cm⁻¹": 6792, "fundamental_with_D_cm⁻¹": 2530, "ratio_of_H's_to_D's": 1.363, "change_in_N#2–H#1_in_Å_and_energy_in_eV": ["-0.255 2.622", "-0.128 0.473", "0.000 0.000", "0.128 0.279", "0.255 0.897", "0.383 1.674"]}, "by_method_cm⁻¹": {"r²SCAN": 3564, "HSE06": 3638, "PBEsol": 3457, "RPBE": 3514}, "methods'_range_as_%_of_their_mean": 5.1}], "light_atoms_in_r²SCAN": [{"atom": "H#1", "neighbours_Å": {"N#2": 1.011}, "nearest_N_O_or_F_that_it_faces": "N#4, at 2.56 Å from it and 3.35 Å from N#2, with an angle of 135° at the H", "principal_axes": [{"axis": "-0.01 0.01 -1.00", "force_constant_eV/Å²": 44.5, "own_wavenumber_cm⁻¹": 3465, "quartiles_cm⁻¹": [3560, 3560, 3560]}, {"axis": "0.97 -0.24 -0.01", "force_constant_eV/Å²": 1.01, "own_wavenumber_cm⁻¹": 521, "quartiles_cm⁻¹": [350, 510, 600]}, {"axis": "0.24 0.97 0.00", "force_constant_eV/Å²": 1.0, "own_wavenumber_cm⁻¹": 519, "quartiles_cm⁻¹": [310, 520, 610]}], "harmonic_zero_point_energy_saved_by_D_meV": 78}], "bonds_by_method_Å": {"H#1–N#2": {"r²SCAN": 1.011, "HSE06": 1.008, "PBEsol": 1.024, "RPBE": 1.016}, "H#1···N#4": {"r²SCAN": 2.557, "HSE06": 2.56, "PBEsol": 2.547, "RPBE": 2.545}}, "host_crystal": {"primitive_cell_Å": ["3.1071 0.0000 0.0000", "-1.5536 2.6908 0.0000", "0.0000 0.0000 4.9789"], "supercell_matrices": {"72 sites": [[-3, -1, -1], [3, 1, -1], [0, -3, 1]]}}, "run_times": ["r²SCAN relaxation, force constants and local modes, in VASP, in the small cell (73 atoms): 1,137 s on 16 vCPUs (AMD EPYC).", "HSE06 relaxation and displacements, in VASP, in the small cell (73 atoms): 488 s on 16 vCPUs (AMD EPYC).", "PBEsol relaxation and displacements, in VASP, in the small cell (73 atoms): 147 s on 16 vCPUs (AMD EPYC).", "RPBE relaxation and displacements, in VASP, in the small cell (73 atoms): 122 s on 16 vCPUs (AMD EPYC).", "r²SCAN single point at another spin, in VASP, in the small cell (73 atoms): 74 s on 16 vCPUs (AMD EPYC)."]}